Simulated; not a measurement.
{"formula": "Zn4B6O12Te", "space_group": "I-43m", "property": "lattice thermal conductivity", "of": {"temperature_K": 600}, "method": {"name": "the phonons' Boltzmann equation with three-phonon, four-phonon and isotope scattering, and wave-like tunnelling between branches, on forces from r²SCAN", "program": "The DFT code, phono3py 4.13 and FourPhonon 1.3, with our own scripts for the force constants and the isotopes' scattering", "known_error": "In our test of r²SCAN near 300 K on 44 crystals that are bonded in three dimensions, it lay typically 13% above single crystals' measured values and 50% above polycrystals', and one in ten was off by a factor of 2. Our tests used an earlier version of our scripts."}, "notes": ["The crystal is taken as perfectly ordered, and any mixing of its elements on one kind of site, as in a solid solution, would usually lower the conductivity, and greatly if their masses differ widely.", "The conductivity is a mean over directions, for the perfect lattice as it is at 0 K, whether or not that survives to this temperature.", "The force constants were fitted to the forces in 48 randomly displaced supercells, with Born charges found by perturbation theory with r²SCAN.", "The strongest bonds set the cubic forces' share, which says little of a loosely held atom.", "The carriers' medians are weighted by the heat that each mode carries, and that of the free path needn't be the product of the other two. These medians follow whichever modes still carry the heat, so more scattering can raise them.", "Branches are counted from the lowest at each wavevector.", "The phonons' mesh has 343 wavevectors, and a listed mode's share of the heat is that of all its equivalent wavevectors together. The modes nearest Γ also stand for the longer waves that the mesh misses, so their shares, and those of the lowest frequencies, depend on the mesh.", "Tunnelling between branches is in the conductivity, and is left out of the shares of the heat and of the medians.", "Wavevectors q are in the reciprocal axes of the conventional cell.", "The values leave out spin–orbit coupling.", "The remaining notes are on the crystal's structure and ground state.", "The gap in r²SCAN is typically 20 to 30% too narrow, by our tests.", "With spin–orbit coupling a gap in r²SCAN is usually too narrow, so it needn't be nearer the real one than the gap without."], "values": {"conductivity_W_per_m_K": 6.6, "isotopically_pure_conductivity_W_per_m_K": 6.6, "conductivity_in_100_nm_grains_W_per_m_K": 4.1, "frequency_below_which_heat_is_carried_in_100_nm_grains_cm-1": {"50%": 127, "90%": 663}, "percent_of_heat_by_the_lowest_three_branches_in_100_nm_grains": 42, "lattice_thermal_diffusivity_mm2_per_s": 1.9, "isochoric_heat_capacity_MJ_per_m3_K": 3.43, "heat_carriers": {"median_free_path_nm": null, "median_speed_km_per_s": 3.7, "median_lifetime_ps": null, "percent_of_heat_capacity_that_carries_half_the_heat": null}, "frequency_below_which_heat_is_carried_cm-1": {"50%": 58, "90%": 586}, "percent_of_heat_by_frequency_cm-1": {"0 to 100": 66, "100 to 200": 12, "200 to 300": 4, "300 to 400": 3, "400 to 500": 3, "500 to 600": 4, "600 to 700": 5, "over 700": 4}, "percent_of_heat_by_branch": {"1": 33, "2": 23, "3": 10, "4": 2, "5": 1, "6": 5, "7 to 69": 26}, "modes_that_carry_the_most_heat": [{"branch": 1, "at": "q = (1/7, 1/7, 0)", "equivalent_wavevectors": 12, "frequency_cm-1": 34, "speed_km_per_s": 3.7, "lifetime_ps": null, "percent_of_heat": null}, {"branch": 2, "at": "q = (1/7, 1/7, 0)", "equivalent_wavevectors": 12, "frequency_cm-1": 38, "speed_km_per_s": 4.0, "lifetime_ps": null, "percent_of_heat": null}, {"branch": 3, "at": "q = (1/7, 1/7, 0)", "equivalent_wavevectors": 12, "frequency_cm-1": 67, "speed_km_per_s": 5.9, "lifetime_ps": null, "percent_of_heat": null}, {"branch": 1, "at": "q = (2/7, 1/7, 1/7)", "equivalent_wavevectors": 24, "frequency_cm-1": 57, "speed_km_per_s": 2.9, "lifetime_ps": null, "percent_of_heat": null}, {"branch": 2, "at": "q = (2/7, 1/7, 1/7)", "equivalent_wavevectors": 24, "frequency_cm-1": 58, "speed_km_per_s": 2.7, "lifetime_ps": null, "percent_of_heat": null}, {"branch": 6, "at": "q = (2/7, 1/7, 1/7)", "equivalent_wavevectors": 24, "frequency_cm-1": 128, "speed_km_per_s": 5.4, "lifetime_ps": null, "percent_of_heat": null}, {"branch": 2, "at": "q = (2/7, 0, 0)", "equivalent_wavevectors": 6, "frequency_cm-1": 52, "speed_km_per_s": 3.3, "lifetime_ps": null, "percent_of_heat": null}, {"branch": 1, "at": "q = (2/7, 0, 0)", "equivalent_wavevectors": 6, "frequency_cm-1": 52, "speed_km_per_s": 3.3, "lifetime_ps": null, "percent_of_heat": null}], "heat_capacity_weighted_anharmonic_linewidth_percent_of_frequency": 2.4, "cubic_forces_at_classical_thermal_displacements_percent_of_harmonic": 17, "four_phonon_percent_of_heat_carrying_phonons_scattering": 14, "tunnelling_percent_of_conductivity": 13}, "structure": {"cell": {"a": 7.751}, "sites": [["Zn", "8c", 0.1872, 0.1872, 0.1872], ["B", "12d", 0.25, 0.5, 0], ["O", "24g", 0.145, 0.145, 0.4334], ["Te", "2a", 0, 0, 0]], "relaxed_in": "r²SCAN", "starting_structure": "a guess, made by putting other elements into another crystal's structure, and relaxing or resizing it with learned potentials"}, "ground_state": {"method": "r²SCAN", "program": "dft", "energy_above_hull_meV_per_atom": 1, "magnetic_order": "none"}, "notes_on_the_results": {"notes": ["The isotopes' scattering is by Tamura's formula, with each atom's density of modes from our own sum over 14,492 wavevectors, in place of phono3py's widths. The Boltzmann equation's time includes two further solutions that were made as checks.", "The conductivity may not be converged, since in the relaxation-time approximation it changes by 15% between a coarser mesh of phonons and this one.", "In a piezoelectric crystal single modes' lifetimes are sensitive to the dynamical quadrupoles, which are left out. So the listed modes have no lifetimes or shares of the heat, and only the speed is given for the carriers.", "The conductivity would be 15% higher without four-phonon scattering, and unchanged in the relaxation-time approximation.", "Our own correction for the longest sound waves, which phono3py's mesh samples poorly, gives 18% of the conductivity.", "The grains' walls are taken to scatter every phonon. The conductivity in grains includes 0.84 W/(m K) of tunnelling, which was calculated again with the walls' scattering added to the modes' widths.", "Tunnelling isn't calculated again for the mean values without four-phonon scattering and with one isotope of each element, but is held at 0.83 W/(m K).", "By the fitted force constants, the lowest optical mode at Γ is 100 cm⁻¹, with 48% of its kinetic energy on Zn and 40% on Te; and the lowest mode of the waves that double the cell, at N, is 71 cm⁻¹, with 54% of its kinetic energy on Te and 39% on Zn. A mode can be low because its atoms are heavy, so these shares needn't show which atom is held most loosely.", "A separate calculation of its harmonic spectrum, by frozen waves, found no imaginary mode at its own wavevectors."]}, "run_times": {"this_property": ["Drawing of randomly displaced supercells: 2 s on 4 vCPUs (AMD EPYC).", "r²SCAN single point, 44 runs: from 8 s (92 atoms, 4 k-points) to 23 s (115 atoms, 9 k-points) on 16 vCPUs (AMD EPYC), summing to 9.0 min.", "r²SCAN single point, 8 runs: from 10 s to 14 s (both of those: 69 atoms, 4 k-points) on 4 vCPUs (AMD EPYC), summing to 97 s.", "r²SCAN DFPT permittivity and Born charges with their ground state (23 atoms, 4×4×4 k-mesh, further k-points of its own for the field's response): 13 s on 16 vCPUs (AMD EPYC).", "phono3py and FourPhonon, phonon Boltzmann transport with three-phonon scattering and randomly sampled four-phonon processes, after a fit of force constants to given forces (23 atoms, 343 three-phonon q-points): 2.9 min on 16 vCPUs (AMD EPYC).", "Together these used 3.3 vCPU-hours."]}}